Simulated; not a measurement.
{"material": "Imma SiB₃(010) on Pnma YF₃(010)", "family": "junctions of semiconductors and insulators", "design": {"substrate": "YF3", "film": "SiB3", "fit": 1}, "method": "One abrupt interface between two stoichiometric slabs in vacuum, at 0 K, with the film strained to the substrate. Indices are on the axes of each space group's standard setting. Each crystal was relaxed beforehand in r²SCAN+rVV10 in VASP. The learned potential PET-MAD ranked its faces and endings, and with D3 chose the arrangement, and but for magnetic metals and some other magnets set the film's thinning and inner displacements and each slab's far face, which DFT holds as they are. r²SCAN+rVV10 in our DFT code (PAW, 480 eV, dipole correction) relaxed up to 6 Å on each side of the interface, and the same atoms of each slab alone, for up to three pairs of endings. The values are those of the pair with the highest work of separation less the cost of its two cuts, which is the potential's less what the bare slabs gain in DFT. That pair's bare film is then compared, by its shape, with a table, made once beforehand, of the substrates that this library's calculations relaxed for the same cut of its face. Here the most like of them lies clearly above the lowest in a cell that tiles this one, of those with no more paired anions. So the film is also started from that lowest slab, strained to fit, and relaxed and run in the same way as the search's. It ends 0.08 J/m² lower, so the work of separation, the film's bare levels and the dipole are that film's. The field that carries the film's band edges to the interface in the joined cell is still fitted with the search's own film. Band edges are those of the unstrained bulk crystals in HSE06, plus any spin–orbit shift, lined up by the atoms' potentials in each slab's middle, and followed to the interface along any field there. The spin–orbit shifts of YF₃ are from r²SCAN in VASP.", "check_against_measurements": {"summary": "The valence offsets were compared with published measurements on 103 pairs, whatever face was measured, and the conduction offsets on 40, many of them derived from measured gaps. They were 0.91 and 0.93 eV off (root mean square). Half of the valence offsets were within 0.38 eV, but 19 missed by over 1 eV, and the worst by 3.9 eV. Sorted afterwards, those with a face that is said to be made neutral by a partly filled plane, or with a warning of a field, did no better than predicting no change, and those with a gap of over 6 eV were about 1.2 eV off. The work and the dipole are unchecked. About a fifth of the library was added after this comparison: most of its magnets, ordered alloys and semimetals, every crystal of over 24 atoms, and those with Pr, Nd or a noble gas.", "properties": {"valence offset": {"bar": "missed, with a mean error in a change of 0.92 eV, against a bar of 0.35 and 1.76 for predicting no change", "least_change_taken_as_resolved": "0.95 eV"}, "conduction offset": {"bar": "missed, with a mean error in a change of 0.70 eV, against a bar of 0.35 and 1.42 for predicting no change", "least_change_taken_as_resolved": "0.95 eV"}}}, "known_limit": "Our DFT code often warns that a k-mesh, which is shifted off Γ, lacks the crystal's symmetry. For 107 bulk crystals with that warning, the HSE06 gaps were within 0.1 eV of VASP's. Its effect on the slabs is untested.", "warnings": ["Only those faces of SiB₃ that have small cells were tried, so it may have one of lower energy.", "Nothing tests how far the two crystals would react in time, or whether this interface could be grown. Other faces, endings or oxygen contents can give very different values."], "caution": "Some of these results are doubtful; see the notes after them.", "substrate": {"formula": "YF3", "space_group": "Pnma", "lattice_lengths_A": [6.37, 6.835, 4.34], "face": "(010)", "cells_in_the_ending": 1, "outer_planes_before_relaxing": "F₂, Y₂F₂ at 1.3 Å, F₂ at 2.6 Å", "on_the_relaxed_bare_face": "each element's outermost atom lies at a depth of 0.0 Å for F and 1.3 Å for Y", "hse06_gap_eV": 10.31, "r2scan_rvv10_gap_without_spin_orbit_coupling_eV": 8.72, "spin_orbit_coupling_included": true, "bare_ionisation_energy_eV": 10.79, "bare_electron_affinity_eV": 0.48}, "film": {"formula": "SiB3", "space_group": "Imma", "lattice_lengths_A": [8.352, 12.542, 6.2], "face": "(010)", "cells_in_the_ending": 1, "outer_planes_before_relaxing": "Si₂, Si₂ at 1.2 Å, B₄ at 1.7 Å, B₄ at 2.2 Å (the cut goes through a plane of Si₄, and leaves it partly filled, with Si₂)", "on_the_relaxed_bare_face": "each element's outermost atom lies at a depth of 0.0 Å for Si and 1.2 Å for B", "note": "The lattice lengths are the unstrained crystal's, and the bare levels the strained film's.", "hse06_gap_eV": 2.15, "r2scan_rvv10_gap_without_spin_orbit_coupling_eV": 1.53, "spin_orbit_coupling_included": false, "bare_ionisation_energy_eV": 6.32, "bare_electron_affinity_eV": 4.17}, "fit": "1 cell of SiB₃(010) on 2 of YF₃(010), with [001] along [100], in 55.3 Å² and 224 atoms; the film is strained by +3.9% and +2.7% in the plane and −1.1% along its normal", "values": {"valence_offset_eV": 4.64, "conduction_offset_eV": -3.52, "work_of_separation_J_per_m2": null, "shortest_distance_across_A": 1.77, "interface_dipole_eV": null, "alignment": "straddling (type I), with the lower conduction edge in SiB₃ and the higher valence edge in SiB₃"}, "standard_errors": {}, "definitions": {"valence_offset_eV": "The film's valence edge less the substrate's.", "conduction_offset_eV": "The film's conduction edge less the substrate's.", "work_of_separation_J_per_m2": "The energy to part the interface into two relaxed slabs, with the film still strained.", "shortest_distance_across_A": "The shortest distance between an atom of the substrate and one of the film.", "interface_dipole_eV": "How far joining raises the film's levels against the substrate's, from where a common vacuum level puts them."}, "search": ["YF₃ ends, before relaxing and in one cell of its face, in F₂, Y₂F₂ at 1.3 Å, F₂ at 2.6 Å", "SiB₃ ends, before relaxing and in one cell of its face, in Si₂, Si₂ at 1.2 Å, B₄ at 1.7 Å, B₄ at 2.2 Å (the cut goes through a plane of Si₄, and leaves it partly filled, with Si₂)"], "other_endings": [], "bonding": "shortest distance across 1.77 Å (Si–F, the film's atom first); contacts within 1.17 times their covalent radii and 0.7 Å of both atoms' shortest: Si–F 1.8 per nm² at 1.77 Å, Si–Y 1.8 per nm² at 2.94 Å", "structure": {"cell_A": [[0.0, 6.37, 0.0], [-8.679, 0.0, 0.0], [0.0, 0.0, 60.48]], "symbols": "F F Y Y F F F F F F Y Y F F F F F F Y Y F F F F F F Y Y F F F F F F Y Y F F F F F F Y Y F F F F F F Y Y F F F F F F Y Y F F F F F F Y Y F F F F F F Y Y F F F F F F Y Y F F F F F F Y Y F F F F Si Si Si Si B B B B B B B B B B B B B B B B B B B B B B B B Si Si Si Si Si Si Si Si B B B B B B B B B B B B B B B B B B B B B B B B Si Si Si Si Si Si Si Si B B B B B B B B B B B B B B B B B B B B B B B B Si Si Si Si Si Si Si Si B B B B B B B B B B B B B B B B B B B B B B B B Si Si Si Si", "substrate_atoms": 96, "positions_from_the_learned_potential_A": [[-1.57, 4.19, 7.22], [-0.6, 1.01, 7.22], [-0.34, 5.56, 8.49], [-1.83, 2.38, 8.49], [-3.89, 3.32, 8.44], [-2.61, 0.13, 8.44], [-0.55, 1.05, 9.8], [-1.62, 4.24, 9.8], [-3.82, 5.33, 10.64], [-2.69, 2.14, 10.64], [-4.07, 0.84, 11.93], [-2.45, 4.02, 11.93], [-0.37, 3.05, 11.94], [-1.8, 6.23, 11.94], [-2.68, 2.13, 13.22], [-3.83, 5.31, 13.22], [-1.66, 4.24, 14.08], [-0.51, 1.06, 14.08], [-0.27, 5.54, 15.36], [-1.9, 2.35, 15.36], [-3.97, 3.32, 15.36], [-2.54, 0.13, 15.36], [-0.51, 1.06, 16.64], [-1.66, 4.24, 16.64], [-3.83, 5.31, 17.5], [-2.68, 2.13, 17.5], [-4.07, 0.83, 18.78], [-2.44, 4.02, 18.78], [-0.37, 3.05, 18.78], [-1.8, 6.24, 18.78], [-2.68, 2.13, 20.05], [-3.83, 5.31, 20.05], [-1.66, 4.24, 20.92], [-0.51, 1.06, 20.92], [-0.27, 5.52, 22.15], [-1.92, 2.35, 22.17], [-3.97, 3.32, 22.2], [-2.53, 0.12, 22.24], [-0.49, 1.09, 23.44], [-1.62, 4.22, 23.53], [-3.85, 5.25, 24.37], [-2.7, 2.18, 24.35], [-3.99, 0.82, 25.64], [-2.44, 4.02, 25.66], [-0.3, 3.02, 25.85], [-1.82, 6.31, 25.49], [-2.69, 2.18, 26.91], [-3.62, 5.38, 26.94], [-5.91, 4.19, 7.22], [-4.94, 1.01, 7.22], [-4.68, 5.56, 8.49], [-6.17, 2.38, 8.49], [-8.23, 3.32, 8.44], [-6.95, 0.13, 8.44], [-4.89, 1.05, 9.8], [-5.96, 4.24, 9.8], [-8.16, 5.33, 10.64], [-7.03, 2.14, 10.64], [-8.41, 0.84, 11.93], [-6.79, 4.02, 11.93], [-4.71, 3.05, 11.94], [-6.14, 6.23, 11.94], [-7.02, 2.13, 13.22], [-8.17, 5.31, 13.22], [-6.0, 4.24, 14.08], [-4.85, 1.06, 14.08], [-4.61, 5.54, 15.36], [-6.24, 2.35, 15.36], [-8.31, 3.32, 15.36], [-6.88, 0.13, 15.36], [-4.85, 1.06, 16.64], [-6.0, 4.24, 16.64], [-8.17, 5.31, 17.5], [-7.02, 2.13, 17.5], [-8.41, 0.83, 18.78], [-6.78, 4.02, 18.78], [-4.71, 3.05, 18.78], [-6.14, 6.24, 18.78], [-7.02, 2.13, 20.05], [-8.17, 5.31, 20.05], [-6.0, 4.24, 20.92], [-4.85, 1.06, 20.92], [-4.61, 5.52, 22.18], [-6.24, 2.34, 22.19], [-8.3, 3.31, 22.21], [-6.87, 0.14, 22.21], [-4.84, 1.04, 23.51], [-5.98, 4.21, 23.5], [-8.12, 5.33, 24.27], [-7.01, 2.14, 24.47], [-8.46, 0.81, 25.52], [-6.81, 4.09, 25.65], [-4.83, 2.97, 25.79], [-6.1, 6.25, 25.66], [-7.16, 1.56, 27.35], [-8.45, 5.39, 26.73], [-2.2, 4.89, 53.26], [-2.23, 0.82, 53.21], [-0.27, 4.47, 52.17], [-4.17, 1.29, 52.18], [-0.92, 1.27, 51.74], [-5.19, 4.49, 51.55], [-7.89, 1.26, 51.55], [-3.48, 4.49, 51.73], [-0.03, 2.72, 51.25], [-4.38, 3.03, 51.25], [-0.01, 6.19, 51.15], [-4.4, 5.93, 51.15], [-1.53, 2.3, 50.33], [-5.89, 3.47, 50.34], [-7.19, 2.29, 50.34], [-2.87, 3.46, 50.33], [-7.19, 0.29, 50.27], [-2.87, 5.48, 50.26], [-1.53, 0.28, 50.26], [-5.9, 5.46, 50.27], [-0.02, 2.75, 49.44], [-4.38, 3.0, 49.44], [-0.02, 6.25, 49.35], [-4.38, 5.88, 49.35], [-7.77, 1.33, 48.9], [-3.44, 4.43, 48.91], [-0.96, 1.33, 48.91], [-5.31, 4.43, 48.9], [-0.03, 4.49, 48.38], [-4.37, 1.26, 48.38], [-6.72, 1.72, 47.21], [-6.36, 4.03, 47.21], [-2.04, 1.72, 47.21], [-2.36, 4.03, 47.21], [-4.37, 1.27, 46.01], [-0.02, 4.49, 46.02], [-5.3, 4.43, 45.52], [-0.97, 1.31, 45.52], [-3.42, 4.44, 45.51], [-7.78, 1.32, 45.52], [-4.36, 5.87, 45.05], [-0.04, 6.25, 45.05], [-4.37, 3.02, 44.96], [-0.03, 2.74, 44.97], [-5.87, 5.47, 44.14], [-1.53, 0.29, 44.13], [-2.86, 5.47, 44.13], [-7.2, 0.29, 44.14], [-2.86, 3.47, 44.07], [-7.2, 2.28, 44.08], [-5.87, 3.47, 44.08], [-1.53, 2.28, 44.07], [-4.37, 5.92, 43.25], [-0.03, 6.2, 43.25], [-4.38, 3.07, 43.16], [-0.02, 2.69, 43.16], [-3.44, 4.51, 42.7], [-7.76, 1.26, 42.7], [-5.32, 4.5, 42.7], [-0.96, 1.25, 42.7], [-4.37, 1.31, 42.2], [-0.03, 4.45, 42.19], [-2.38, 4.91, 41.01], [-2.02, 0.85, 41.01], [-6.38, 4.91, 41.0], [-6.7, 0.84, 41.01], [-0.03, 4.45, 39.81], [-4.36, 1.3, 39.81], [-0.96, 1.25, 39.32], [-5.31, 4.5, 39.31], [-7.76, 1.26, 39.31], [-3.44, 4.51, 39.32], [-0.02, 2.69, 38.85], [-4.38, 3.07, 38.85], [-0.03, 6.21, 38.76], [-4.36, 5.92, 38.76], [-1.53, 2.28, 37.94], [-5.87, 3.47, 37.93], [-7.2, 2.28, 37.93], [-2.86, 3.47, 37.94], [-7.2, 0.29, 37.87], [-2.86, 5.46, 37.88], [-1.53, 0.29, 37.88], [-5.87, 5.47, 37.87], [-0.03, 2.74, 37.05], [-4.37, 3.02, 37.05], [-0.04, 6.25, 36.96], [-4.36, 5.87, 36.96], [-7.78, 1.32, 36.5], [-3.42, 4.44, 36.5], [-0.98, 1.32, 36.5], [-5.3, 4.43, 36.5], [-0.03, 4.49, 36.0], [-4.37, 1.27, 35.99], [-6.72, 1.72, 34.81], [-6.36, 4.03, 34.8], [-2.04, 1.72, 34.8], [-2.36, 4.03, 34.81], [-4.36, 1.26, 33.62], [-0.03, 4.48, 33.63], [-5.27, 4.42, 33.11], [-0.99, 1.32, 33.11], [-3.41, 4.43, 33.1], [-7.8, 1.32, 33.13], [-4.35, 5.87, 32.66], [-0.06, 6.25, 32.69], [-4.35, 3.0, 32.57], [-0.04, 2.74, 32.57], [-5.88, 5.47, 31.78], [-1.55, 0.28, 31.72], [-2.85, 5.47, 31.71], [-7.21, 0.26, 31.8], [-2.85, 3.47, 31.64], [-7.2, 2.28, 31.72], [-5.87, 3.45, 31.7], [-1.54, 2.28, 31.64], [-4.4, 5.95, 30.85], [-0.02, 6.17, 30.89], [-4.39, 3.04, 30.75], [-8.67, 2.7, 30.76], [-3.59, 4.5, 30.44], [-7.76, 1.22, 30.32], [-5.33, 4.51, 30.29], [-0.81, 1.24, 30.44], [-4.61, 1.3, 29.79], [-8.3, 4.45, 29.87], [-6.45, 4.71, 28.55], [-6.59, 0.7, 28.75]], "relaxed_positions_A": [[-1.57, 4.19, 7.22], [-0.6, 1.01, 7.22], [-0.34, 5.56, 8.49], [-1.83, 2.38, 8.49], [-3.89, 3.32, 8.44], [-2.61, 0.13, 8.44], [-0.55, 1.05, 9.8], [-1.62, 4.24, 9.8], [-3.82, 5.33, 10.64], [-2.69, 2.14, 10.64], [-4.07, 0.84, 11.93], [-2.45, 4.02, 11.93], [-0.37, 3.05, 11.94], [-1.8, 6.23, 11.94], [-2.68, 2.13, 13.22], [-3.83, 5.31, 13.22], [-1.66, 4.24, 14.08], [-0.51, 1.06, 14.08], [-0.27, 5.54, 15.36], [-1.9, 2.35, 15.36], [-3.97, 3.32, 15.36], [-2.54, 0.13, 15.36], [-0.51, 1.06, 16.64], [-1.66, 4.24, 16.64], [-3.83, 5.31, 17.5], [-2.68, 2.13, 17.5], [-4.07, 0.83, 18.78], [-2.44, 4.02, 18.78], [-0.37, 3.05, 18.78], [-1.8, 6.24, 18.78], [-2.68, 2.13, 20.05], [-3.83, 5.31, 20.05], [-1.66, 4.24, 20.92], [-0.51, 1.06, 20.92], [-0.27, 5.54, 22.16], [-1.9, 2.36, 22.19], [-3.96, 3.33, 22.17], [-2.53, 0.13, 22.21], [-0.48, 1.09, 23.44], [-1.6, 4.24, 23.49], [-3.82, 5.26, 24.35], [-2.73, 2.21, 24.31], [-3.97, 0.83, 25.68], [-2.39, 4.04, 25.63], [-0.27, 2.97, 25.78], [-1.81, 6.36, 25.45], [-2.63, 2.24, 26.82], [-3.59, 5.35, 26.9], [-5.91, 4.19, 7.22], [-4.94, 1.01, 7.22], [-4.68, 5.56, 8.49], [-6.17, 2.38, 8.49], [-8.23, 3.32, 8.44], [-6.95, 0.13, 8.44], [-4.89, 1.05, 9.8], [-5.96, 4.24, 9.8], [-8.16, 5.33, 10.64], [-7.03, 2.14, 10.64], [-8.41, 0.84, 11.93], [-6.79, 4.02, 11.93], [-4.71, 3.05, 11.94], [-6.14, 6.23, 11.94], [-7.02, 2.13, 13.22], [-8.17, 5.31, 13.22], [-6.0, 4.24, 14.08], [-4.85, 1.06, 14.08], [-4.61, 5.54, 15.36], [-6.24, 2.35, 15.36], [-8.31, 3.32, 15.36], [-6.88, 0.13, 15.36], [-4.85, 1.06, 16.64], [-6.0, 4.24, 16.64], [-8.17, 5.31, 17.5], [-7.02, 2.13, 17.5], [-8.41, 0.83, 18.78], [-6.78, 4.02, 18.78], [-4.71, 3.05, 18.78], [-6.14, 6.24, 18.78], [-7.02, 2.13, 20.05], [-8.17, 5.31, 20.05], [-6.0, 4.24, 20.92], [-4.85, 1.06, 20.92], [-4.61, 5.54, 22.21], [-6.22, 2.35, 22.21], [-8.29, 3.32, 22.19], [-6.87, 0.15, 22.19], [-4.84, 1.04, 23.5], [-5.97, 4.21, 23.49], [-8.11, 5.32, 24.24], [-7.0, 2.12, 24.43], [-8.41, 0.78, 25.53], [-6.82, 4.05, 25.66], [-4.86, 2.94, 25.76], [-6.11, 6.21, 25.62], [-7.12, 1.53, 27.32], [-8.53, 5.32, 26.68], [-2.26, 4.88, 53.22], [-2.3, 0.81, 53.17], [-0.34, 4.45, 52.12], [-4.24, 1.27, 52.13], [-0.99, 1.25, 51.69], [-5.25, 4.48, 51.51], [-7.96, 1.25, 51.51], [-3.55, 4.47, 51.69], [-0.1, 2.71, 51.2], [-4.45, 3.02, 51.2], [-0.07, 6.18, 51.11], [-4.46, 5.92, 51.11], [-1.6, 2.28, 50.29], [-5.96, 3.45, 50.3], [-7.26, 2.28, 50.3], [-2.94, 3.44, 50.29], [-7.25, 0.28, 50.23], [-2.94, 5.46, 50.21], [-1.6, 0.26, 50.22], [-5.96, 5.45, 50.23], [-0.09, 2.74, 49.39], [-4.45, 2.99, 49.39], [-0.08, 6.24, 49.31], [-4.45, 5.86, 49.31], [-7.83, 1.31, 48.85], [-3.51, 4.42, 48.87], [-1.03, 1.31, 48.86], [-5.38, 4.41, 48.85], [-0.1, 4.48, 48.34], [-4.43, 1.25, 48.34], [-6.78, 1.71, 47.17], [-6.43, 4.02, 47.17], [-2.1, 1.71, 47.16], [-2.43, 4.02, 47.17], [-4.44, 1.25, 45.97], [-0.09, 4.47, 45.97], [-5.36, 4.42, 45.47], [-1.04, 1.3, 45.47], [-3.49, 4.43, 45.47], [-7.84, 1.31, 45.48], [-4.42, 5.86, 45.01], [-0.11, 6.24, 45.01], [-4.44, 3.01, 44.92], [-0.09, 2.72, 44.92], [-5.94, 5.45, 44.1], [-1.6, 0.27, 44.09], [-2.93, 5.45, 44.09], [-7.27, 0.27, 44.1], [-2.93, 3.46, 44.03], [-7.27, 2.26, 44.04], [-5.94, 3.46, 44.04], [-1.6, 2.27, 44.03], [-4.44, 5.91, 43.21], [-0.1, 6.19, 43.21], [-4.45, 3.05, 43.12], [-0.09, 2.68, 43.12], [-3.5, 4.49, 42.65], [-7.83, 1.24, 42.66], [-5.38, 4.49, 42.66], [-1.03, 1.24, 42.66], [-4.44, 1.29, 42.15], [-0.1, 4.44, 42.15], [-2.45, 4.89, 40.96], [-2.09, 0.83, 40.96], [-6.44, 4.89, 40.96], [-6.77, 0.83, 40.96], [-0.1, 4.44, 39.77], [-4.43, 1.29, 39.77], [-1.02, 1.24, 39.27], [-5.38, 4.48, 39.27], [-7.83, 1.24, 39.27], [-3.5, 4.49, 39.27], [-0.08, 2.67, 38.81], [-4.45, 3.05, 38.81], [-0.1, 6.19, 38.72], [-4.43, 5.91, 38.72], [-1.6, 2.27, 37.9], [-5.94, 3.46, 37.89], [-7.27, 2.27, 37.89], [-2.93, 3.46, 37.9], [-7.27, 0.27, 37.83], [-2.93, 5.45, 37.84], [-1.6, 0.27, 37.83], [-5.94, 5.45, 37.83], [-0.1, 2.72, 37.0], [-4.43, 3.0, 37.0], [-0.11, 6.24, 36.92], [-4.42, 5.86, 36.91], [-7.84, 1.31, 36.45], [-3.49, 4.43, 36.46], [-1.04, 1.3, 36.45], [-5.36, 4.42, 36.45], [-0.1, 4.48, 35.95], [-4.44, 1.25, 35.95], [-6.78, 1.71, 34.76], [-6.43, 4.02, 34.76], [-2.1, 1.71, 34.76], [-2.43, 4.02, 34.76], [-4.45, 1.25, 33.57], [-0.13, 4.47, 33.57], [-5.38, 4.42, 33.06], [-1.07, 1.3, 33.06], [-3.49, 4.43, 33.06], [-7.86, 1.3, 33.07], [-4.44, 5.87, 32.61], [-0.13, 6.23, 32.62], [-4.44, 2.99, 32.52], [-0.12, 2.72, 32.52], [-5.95, 5.45, 31.7], [-1.62, 0.28, 31.67], [-2.94, 5.48, 31.69], [-7.29, 0.26, 31.7], [-2.93, 3.44, 31.62], [-7.28, 2.26, 31.64], [-5.95, 3.44, 31.63], [-1.61, 2.27, 31.6], [-4.46, 5.97, 30.79], [-0.12, 6.17, 30.81], [-4.46, 2.99, 30.69], [-8.76, 2.69, 30.7], [-3.69, 4.48, 30.49], [-7.86, 1.22, 30.24], [-5.39, 4.48, 30.23], [-0.96, 1.23, 30.32], [-4.31, 1.27, 29.59], [-8.29, 4.46, 29.86], [-6.46, 4.75, 28.5], [-6.5, 0.75, 28.79]], "largest_force_eV_per_A": 0.032}, "notes_on_the_results": {"warnings": ["Alone, the slab of SiB₃ has states deep in its gap, as a face that isn't fully reconstructed does. Its bare levels, the dipole and the work may therefore be far from a real surface's, and so may the line-up where the crystals hardly bond.", "The joined cell has next to no gap in r²SCAN, so the offsets depend on how the states there are filled.", "The crystals have begun to react or mix, and the values include that. These atoms have lost at least half of their shortest bonds to their own crystal, and are bonded to the other: 1 F of YF₃ (from Y to Si).", "Alone, the slab of SiB₃ has rearranged, moving an atom of Si by 1.6 Å. Its bare levels are that slab's, and the work is measured against it.", "The joined cell is the search's own, and wasn't started again from the lower bare film, so it may not be the lowest. A lower one would have a higher work, and could have another line-up and dipole.", "The comparison with measurements had each search's own bare slabs and joined cell, so it doesn't test a work that is found this way.", "The comparison with measurements had no search of the whole zone, and took every spin–orbit shift from r²SCAN, so it doesn't test how the edges of SiB₃ are found here."], "why_null": "Values of work_of_separation_J_per_m2 and interface_dipole_eV that aren't known to be sound are left out."}, "run_times": ["structure search with the learned potential PET-MAD and D3 (224 atoms): 816 s on 16 vCPUs (AMD EPYC).", "r²SCAN+rVV10 potentials and edges of a bulk crystal in our DFT code, 2 runs (16 to 32 atoms): 5 to 14 s each on 16 vCPUs (AMD EPYC).", "HSE06 band edges of a bulk crystal in our DFT code, 2 runs (16 to 32 atoms): 9 to 16 s each on 16 vCPUs (Intel Xeon).", "r²SCAN+rVV10 relaxation of a slab in our DFT code, 3 runs (96 to 224 atoms): 93 to 768 s each on 16 vCPUs (AMD EPYC, Intel Xeon).", "r²SCAN+rVV10 single point of a slab in our DFT code, 3 runs (96 to 224 atoms): 64 to 212 s each on 16 vCPUs (AMD EPYC).", "r²SCAN+rVV10 relaxation of the film that starts from the table's slab in our DFT code (128 atoms): 250 s on 16 vCPUs (Intel Xeon).", "r²SCAN+rVV10 single point of the film that starts from the table's slab in our DFT code (128 atoms): 166 s on 16 vCPUs (Intel Xeon).", "HSE06 band edges of YF₃, at listed points and over the zone, in our DFT code (16 atoms): 12 s on 16 vCPUs (AMD EPYC).", "HSE06 band edges of SiB₃, at listed points and over the zone, in our DFT code (32 atoms): 24 s on 16 vCPUs (AMD EPYC)."]}